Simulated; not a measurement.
{"title": "Ordered monolayers of R–C≡CH (R = octyl) on Ge(111), with one H on each top Ge atom", "method": "Plane-wave PAW DFT in VASP 6.6.1, at 0 K with no vibrations. rev-vdW-DF2 relaxed the structures, and r²SCAN+rVV10, optB88-vdW and BEEF-vdW are single points on those. The three vdW-DFs use VASP's recommended PAW datasets at 500 eV, and r²SCAN+rVV10 harder ones at 600 eV. The single points have real-space projectors, a dipole correction and on a metal a finer mesh of k-points than the relaxations. Smearing is Gaussian, of 0.15 eV on a metal and otherwise 0.03, and energies are extrapolated to none. At each density, rigid molecules with extended chains were packed from random starts, the learned potential PET-MAD-S with D3 relaxed and varied the best of those, and DFT relaxed the lowest few. The free molecule is the lowest of up to four conformers, with its chain extended.", "known_errors": "This kind of calculation missed our marks against measured monolayers, each of which was compared at its measured density, or else at the one with the lowest energy per molecule. For 33 layers the change of work function was off by 0.5 to 0.6 eV (69 to 87%, by the functional), mostly too negative, which is about as poor as guessing one value. Only 8 of those were measured from a clean face, and there rev-vdW-DF2 was off by 0.4 eV (56%). The tilts of 22 were off by 23° (109%), mostly too large. The thicknesses of 13 were off by 18%, and the densities of 18 by 19%, both mostly too small. The energies are unchecked. A second, harder search of 55 random layers found a packing over 0.1 eV lower for 3 of them, by up to 0.3 eV (16%). It moved their changes of work function, which depend strongly on the packing, by about 0.14 eV (12%) on average, and by up to 1.6 eV. Finer k-points moved 16 layers' energies by at most 0.02 eV (0.3% on average). The layer is a perfect crystal with at most three molecules in its cell, on a flat face. So small a cell can space the heads unevenly, which overstates a layer's crowding. A real layer has disordered chains, domains and pinholes, and may rebuild the face, as thiolates do on Cu, Ag and Au by binding adatoms. The search started from the stated form of the head, with acidic protons free to move, so another form may be lower. No barrier to forming the layer, or to its falling apart, was calculated. The energies leave out the entropy that a gas loses on binding, and any solvent, so they don't by themselves say which density forms. ", "face": {"name": "Ge(111), with one H on each top Ge atom", "made": "The slab was cut from the bulk crystal, with 3 bilayers and an H-capped back. The lowest bilayer and its H are held. It keeps the lattice constants of r²SCAN+rVV10, and was relaxed again in each layer's own cell."}, "molecule": {"formula": "C₁₀H₁₈", "smiles": "C#CCCCCCCCC", "R": "octyl"}, "equation": "Ge–H* + R–C≡CH → Ge–CH=CHR*", "notation": "* marks what is on the face, and a negative energy is downhill from the clean face and the gas. A tilt is from the face's normal, and the thickness runs from the clean face's highest atom to each molecule's highest, both other than H, and is averaged over the cell's molecules. The change of work function is that of the vacuum level over the face, against that under the slab. It leaves out band bending.", "layers": [{"molecules_per_nm²": 4.81, "area_per_molecule_Å²": 20.8, "molecules_in_the_cell": 2, "k_points": "2×4", "energy_of_the_equation_per_molecule_eV": {"rev-vdW-DF2": -2.56, "r²SCAN+rVV10": -2.68, "optB88-vdW": -2.86, "BEEF-vdW": -2.26}, "energy_per_area_in_rev-vdW-DF2_eV_per_nm²": -12.3, "change_of_work_function_eV": {"rev-vdW-DF2": -1.07, "r²SCAN+rVV10": -1.09, "optB88-vdW": -1.08, "BEEF-vdW": -1.07}, "tilt_of_each_tail_degrees": [36, 34], "thickness_Å": 11.3, "gauche_bonds_within_the_cell's_tails": 0, "each_molecule's_bonds_to_the_face_Å": ["C–Ge 1.96", "C–Ge 1.96"], "packings_relaxed_with_the_potential": 80, "DFT's_other_packings_above_it_eV_per_molecule": [0.02, 0.04]}, {"molecules_per_nm²": 3.61, "area_per_molecule_Å²": 27.7, "molecules_in_the_cell": 1, "k_points": "3×4", "energy_of_the_equation_per_molecule_eV": {"rev-vdW-DF2": -2.49, "r²SCAN+rVV10": -2.6, "optB88-vdW": -2.77, "BEEF-vdW": -2.24}, "energy_per_area_in_rev-vdW-DF2_eV_per_nm²": -9.0, "change_of_work_function_eV": {"rev-vdW-DF2": -0.87, "r²SCAN+rVV10": -0.88, "optB88-vdW": -0.88, "BEEF-vdW": -0.88}, "tilt_of_each_tail_degrees": [52], "thickness_Å": 9.3, "gauche_bonds_within_the_cell's_tails": 0, "each_molecule's_bonds_to_the_face_Å": ["C–Ge 1.96"], "packings_relaxed_with_the_potential": 66, "DFT's_other_packings_above_it_eV_per_molecule": [0.07, 0.08]}], "between_the_densities": {"molecules_per_nm²_with_the_lowest_energy_per_molecule": {"rev-vdW-DF2": 4.81, "r²SCAN+rVV10": 4.81, "optB88-vdW": 4.81, "BEEF-vdW": 4.81}, "one_density_is_within_0.05_eV_of_the_lowest_in_every_method": true, "energy_of_each_added_molecule_eV": {"from 3.61 to 4.81 per nm²": {"rev-vdW-DF2": -2.8, "r²SCAN+rVV10": -2.9, "optB88-vdW": -3.1, "BEEF-vdW": -2.3}}, "note": "An added molecule's energy is a small difference between two layers, which magnifies their errors several times."}, "structure_of_one_layer": {"molecules_per_nm²": 3.61, "cell_Å": [[-0.0, 6.928, 0.0], [-4.0, 0.0, 0.0], [0.0, 0.0, 42.0]], "atoms_Å": ["Ge 0.00 0.00 2.54 held", "H 0.00 0.00 1.00 held", "Ge 0.00 2.31 3.36 held", "Ge -3.99 2.30 5.82", "Ge -1.99 1.14 6.65", "Ge -1.97 1.14 9.11", "Ge -3.97 6.91 9.92", "H -3.96 6.97 11.48", "Ge -2.00 3.46 2.54 held", "H -2.00 3.46 1.00 held", "Ge -2.00 5.77 3.36 held", "Ge -2.01 5.76 5.82", "Ge -4.01 4.61 6.68", "Ge -3.97 4.59 9.15", "Ge -1.97 3.42 9.97", "C -2.15 3.45 11.92", "C -1.47 4.29 12.72", "C -1.76 4.54 14.17", "C -2.19 6.01 14.38", "C -2.50 6.36 15.83", "C -2.92 7.82 16.01", "C -3.25 8.19 17.45", "C -3.66 9.66 17.62", "C -4.01 10.03 19.06", "C -4.44 11.48 19.22", "H -2.96 2.84 12.34", "H -0.67 4.91 12.29", "H -0.85 4.35 14.78", "H -2.54 3.86 14.53", "H -3.08 6.21 13.75", "H -1.40 6.68 13.99", "H -3.30 5.70 16.21", "H -1.61 6.15 16.46", "H -2.11 8.48 15.63", "H -3.80 8.03 15.36", "H -4.06 7.54 17.82", "H -2.37 7.99 18.09", "H -4.54 9.87 16.97", "H -2.85 10.31 17.26", "H -4.82 9.36 19.42", "H -3.14 9.83 19.71", "H -4.73 11.72 20.26", "H -3.63 12.17 18.93", "H -5.31 11.71 18.58"]}, "run_times": ["rev-vdW-DF2 relaxation of a molecule in VASP, with the learned potential PET-MAD-S choosing the steps (28 atoms): 249 s on 32 vCPUs (AMD EPYC).", "single points of a molecule in VASP, in rev-vdW-DF2, optB88-vdW, BEEF-vdW (28 atoms): 320 s on 32 vCPUs (AMD EPYC).", "single points of a molecule in VASP, in r²SCAN+rVV10 (28 atoms): 280 s on 32 vCPUs (AMD EPYC).", "search over packings with the learned potential PET-MAD-S and D3 (80 atoms): 939 s on 32 vCPUs (AMD EPYC).", "rev-vdW-DF2 relaxation in VASP, with the learned potential PET-MAD-S choosing the steps, 3 runs (80 atoms): 829 to 958 s each on 32 vCPUs (AMD EPYC, Intel Xeon).", "rev-vdW-DF2 relaxation in VASP, with the learned potential PET-MAD-S choosing the steps, 7 runs (16 to 44 atoms): 313 to 901 s each on 16 vCPUs (AMD EPYC, Intel Xeon).", "single points in VASP, in rev-vdW-DF2, optB88-vdW, BEEF-vdW (80 atoms): 1,571 s on 32 vCPUs (AMD EPYC).", "single points in VASP, in r²SCAN+rVV10, 4 runs (16 to 80 atoms): 318 to 984 s each on 32 vCPUs (AMD EPYC).", "single points in VASP, in rev-vdW-DF2, with spin (80 atoms): 656 s on 32 vCPUs (AMD EPYC).", "single points in VASP, in rev-vdW-DF2, optB88-vdW, BEEF-vdW, 3 runs (16 to 44 atoms): 782 to 1,658 s each on 16 vCPUs (AMD EPYC, Intel Xeon).", "search over packings with the learned potential PET-MAD-S and D3 (44 atoms): 284 s on 16 vCPUs (AMD EPYC).", "single points in VASP, in rev-vdW-DF2, with spin (44 atoms): 447 s on 16 vCPUs (AMD EPYC)."]}